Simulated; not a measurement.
{"series": "Thermal ALD from TiCpCl3 and SiH3N(CH3)2", "what_changes": "the film or its face", "about": "These values are gathered from the members' own records, and the series may have further members that aren't given here. A pair of members is compared in the methods that have both. The methods disagree on it if two put it in opposite orders, each by more than any stated margin, and it's otherwise too close to tell if one is within that margin. Signs are counted likewise. A percentage is null where the mean size is within the margin. Agreement between methods doesn't show that they're right.", "quantities": [{"quantity": "the lowest temperature at which one dose of the precursor by itself leaves a C atom a nm² in broken ligands, in K", "methods_and_checks": ["Our own mean-field simulations of thermal ALD on one face of the film, every 25 °C from 50 to 650 °C, with rate constants from plane-wave DFT: rev-vdW-DF2's structures and vibrations, and each functional's single points. Doses are 10 Pa of the precursor for 2 s and 100 Pa of each co-reactant for 10 s. optB88-vdW is close kin to rev-vdW-DF2, and RPBE has no dispersion, which can give a molecule a false barrier to landing. The model has only the film's own surface and buries free carbon only where a quantity says so, so it can miss the decomposition that ends a real window. It assumes that by-products never return, so that an uphill cycle can run, that a dose of Si or B limits itself, and that just one layer of a compound film can react in a cycle, and mixes freely. It also assumes that H and a co-reactant's own species don't crowd the precursor's, though in DFT's layers they do. Many windows rest on that, so a note gives rev-vdW-DF2's value with shared crowding where it differs. Each cycle has its own list of steps, whose choice can change a carbon-bearing precursor's growth hundreds of times, and decide whether there is any. A full layer can jam, since a step's products need their whole size in it, which can give a false lack of growth. Growth can be very sensitive to those sizes: making one residue 7% smaller cut one cycle's a hundredfold, and giving fragments that differ only in H their own sizes, in place of one, moved some onsets by over 200 K, in several functionals alike. Growth counts as the film's where it's near its composition, the precursor doesn't go on depositing with its residues, and no one foreign solid stays favoured, with over one atom a nm² of its foreign elements on the face, through all the doses (in unlimited growth, the precursor's) of the last cycle, or of most of the last ones where they swing. One usually is after some dose, so a real film may be impure. Growth doesn't count as self-limited where a longer dose of the precursor, or of a co-reactant with Al or Zn, was found to raise the deposit steeply, to several layers. All four functionals put every checked deposition from a halide, a carbonyl or RuO4 too far uphill, by about half of its enthalpy's mean size, so a lack of growth, or etching, may be false even where they agree. This model missed our pass mark against published processes (70% of each outcome right, and temperatures within 50 K, better than guessing their median and 75% in order). So did an earlier version, whose cases guided its changes. It ran at its own doses, on flat faces, and is fitted to no case, but wasn't built blind to any. Growth counted, self-limited or not, at any temperature that the paper tried, unless one foreign solid stayed favoured. The figures are rev-vdW-DF2's. Its new cases are too few for a pass. Of 6 processes that grew the metal, it grew it in 3, but all of those are just old cases with one more dose. In 6 that grew an oxide or a nitride, it grew no metal, but nothing else either. For 7 precursors, its temperatures of decomposition were a mean 219 K from the published ones (42% of the absolute temperature; +162 K with its sign), or 120 K (23%; +40 K) if their carbon can become graphite, against 85 K for guessing their median. Many of the published ones are only upper bounds, and one is disputed. On the old cases, which are no test of the changes, it grew the metal in 19 of the 24 that did (RPBE in 4, and rev-vdW-DF2 in 2 if every adsorbate crowds every other), and wrongly in 3 of the 11 that didn't. It was off by 78 K (16%; +58 K) in 18 lowest reported temperatures of growth, against 47 K for guessing, and by 267 K (50%; +255 K) in 8 of decomposition, or 126 K (24%; +37 K) with graphite, against 86 K. Temperatures outside 50 to 650 °C count as those ends, and without graphite 9 of the 15 precursors didn't decompose below 650 °C. Most of the processes that grew the metal burn the ligands of Ru, Rh or Ir, and none confirms the model's growth from a chloride, or of a silicide or an aluminide. The model also missed our pass mark on published processes for Co, Cu, Ni, Pt, W and four nitrides, with no silicide or aluminide among them. They were listed beforehand, but the model was then changed after runs on closely related cycles, and a few weren't calculated. In rev-vdW-DF2 it grew the metal in 13 of 15 that did (7 if every adsorbate crowds every other, and 4 in RPBE), though two of those were only a Cu precursor's own decomposition. The count stayed at 13 until more of nitrogen's steps were added, which made it 14, but that came after these results had been seen, so the gain is no test. It grew the metal in just 2 of 12 more that had been set aside as poorer tests. It grew a conducting nitride in 2 of 10 that did, and only from 450 °C. Of 28 that gave an oxide, another nitride or nothing, it wrongly grew the conductor in 11 (4 with that crowding), and nothing in 14. With O₂ or O₃ as the only co-reactant, all 12 processes of Co, Cu, Ni and W really gave oxides, but it gave the metal in 7. It was off by a mean 122 K (23% of the absolute temperature; +89 K with its sign) in 11 lowest reported temperatures of growth, most of all on the nitrides, against 79 K for guessing their median. In 11 temperatures of decomposition, many only bounds and none on Cu or Ni, it was off by 264 K (51%; +264 K), or 135 K (26%; +84 K) with graphite, against 66 K. Those figures count as 650 °C the 2 that didn't grow below that, and the 7 that didn't decompose (1 with graphite)."], "members": [{"member": "C49-TiSi₂(021)", "note": "None up to 923 K in RPBE. With shared crowding, 798 K. The precursor's carbon has no sink in the model's main runs, so any that stays shuts the face, and limits the growth by assumption. A lack of deposition by the precursor alone, or a window's upper end, is therefore no sign that it's stable. In the other limit, if its carbon can also become graphite with no barrier, which may be too easy, the precursor alone first goes on depositing at 475 °C in rev-vdW-DF2. Only bare C atoms and chains become graphite, so any other fragments can jam the face, and delay that by over 100 K.", "rev-vdW-DF2": 598.0, "r²SCAN+rVV10": 598.0, "optB88-vdW": 573.0}, {"member": "C54-TiSi₂(111)", "note": "None up to 923 K in RPBE. The precursor's carbon has no sink in the model's main runs, so any that stays shuts the face, and limits the growth by assumption. A lack of deposition by the precursor alone, or a window's upper end, is therefore no sign that it's stable. In the other limit, if its carbon can also become graphite with no barrier, which may be too easy, the precursor alone first goes on depositing at 475 °C in rev-vdW-DF2. Only bare C atoms and chains become graphite, so any other fragments can jam the face, and delay that by over 100 K.", "rev-vdW-DF2": 623.0, "r²SCAN+rVV10": 648.0}, {"member": "C54-TiSi₂(131)", "note": "With shared crowding, 573 K. The precursor's carbon has no sink in the model's main runs, so any that stays shuts the face, and limits the growth by assumption. A lack of deposition by the precursor alone, or a window's upper end, is therefore no sign that it's stable. In the other limit, if its carbon can also become graphite with no barrier, which may be too easy, the precursor alone first goes on depositing at 425 °C in rev-vdW-DF2. Only bare C atoms and chains become graphite, so any other fragments can jam the face, and delay that by over 100 K.", "rev-vdW-DF2": 423.0, "optB88-vdW": 423.0, "RPBE": 573.0}, {"member": "TiSi(210)", "note": "With shared crowding, 448 K. The precursor's carbon has no sink in the model's main runs, so any that stays shuts the face, and limits the growth by assumption. A lack of deposition by the precursor alone, or a window's upper end, is therefore no sign that it's stable. In the other limit, if its carbon can also become graphite with no barrier, which may be too easy, the precursor alone first goes on depositing at 350 °C in rev-vdW-DF2. Only bare C atoms and chains become graphite, so any other fragments can jam the face, and delay that by over 100 K.", "r²SCAN+rVV10": 448.0, "RPBE": 748.0}, {"member": "Ti₅Si₃(0001)", "note": "Perhaps lower in rev-vdW-DF2, r²SCAN+rVV10, optB88-vdW and RPBE. The precursor's carbon has no sink in the model's main runs, so any that stays shuts the face, and limits the growth by assumption. A lack of deposition by the precursor alone, or a window's upper end, is therefore no sign that it's stable. In the other limit, if its carbon can also become graphite with no barrier, which may be too easy, the precursor alone still stops up to 650 °C in rev-vdW-DF2. Other residues, or fragments that don't reach bare C, can still shut the face, so that is no sign of stability either.", "rev-vdW-DF2": 323.0, "r²SCAN+rVV10": 323.0, "optB88-vdW": 323.0, "RPBE": 323.0}]}, {"quantity": "the lowest temperature at which the precursor by itself goes on depositing if its carbon can also become graphite with no barrier, in K", "methods_and_checks": ["Our own mean-field simulations of thermal ALD on one face of the film, every 25 °C from 50 to 650 °C, with rate constants from plane-wave DFT: rev-vdW-DF2's structures and vibrations, and each functional's single points. Doses are 10 Pa of the precursor for 2 s and 100 Pa of each co-reactant for 10 s. optB88-vdW is close kin to rev-vdW-DF2, and RPBE has no dispersion, which can give a molecule a false barrier to landing. The model has only the film's own surface and buries free carbon only where a quantity says so, so it can miss the decomposition that ends a real window. It assumes that by-products never return, so that an uphill cycle can run, that a dose of Si or B limits itself, and that just one layer of a compound film can react in a cycle, and mixes freely. It also assumes that H and a co-reactant's own species don't crowd the precursor's, though in DFT's layers they do. Many windows rest on that, so a note gives rev-vdW-DF2's value with shared crowding where it differs. Each cycle has its own list of steps, whose choice can change a carbon-bearing precursor's growth hundreds of times, and decide whether there is any. A full layer can jam, since a step's products need their whole size in it, which can give a false lack of growth. Growth can be very sensitive to those sizes: making one residue 7% smaller cut one cycle's a hundredfold, and giving fragments that differ only in H their own sizes, in place of one, moved some onsets by over 200 K, in several functionals alike. Growth counts as the film's where it's near its composition, the precursor doesn't go on depositing with its residues, and no one foreign solid stays favoured, with over one atom a nm² of its foreign elements on the face, through all the doses (in unlimited growth, the precursor's) of the last cycle, or of most of the last ones where they swing. One usually is after some dose, so a real film may be impure. Growth doesn't count as self-limited where a longer dose of the precursor, or of a co-reactant with Al or Zn, was found to raise the deposit steeply, to several layers. All four functionals put every checked deposition from a halide, a carbonyl or RuO4 too far uphill, by about half of its enthalpy's mean size, so a lack of growth, or etching, may be false even where they agree. This model missed our pass mark against published processes (70% of each outcome right, and temperatures within 50 K, better than guessing their median and 75% in order). So did an earlier version, whose cases guided its changes. It ran at its own doses, on flat faces, and is fitted to no case, but wasn't built blind to any. Growth counted, self-limited or not, at any temperature that the paper tried, unless one foreign solid stayed favoured. The figures are rev-vdW-DF2's. Its new cases are too few for a pass. Of 6 processes that grew the metal, it grew it in 3, but all of those are just old cases with one more dose. In 6 that grew an oxide or a nitride, it grew no metal, but nothing else either. For 7 precursors, its temperatures of decomposition were a mean 219 K from the published ones (42% of the absolute temperature; +162 K with its sign), or 120 K (23%; +40 K) if their carbon can become graphite, against 85 K for guessing their median. Many of the published ones are only upper bounds, and one is disputed. On the old cases, which are no test of the changes, it grew the metal in 19 of the 24 that did (RPBE in 4, and rev-vdW-DF2 in 2 if every adsorbate crowds every other), and wrongly in 3 of the 11 that didn't. It was off by 78 K (16%; +58 K) in 18 lowest reported temperatures of growth, against 47 K for guessing, and by 267 K (50%; +255 K) in 8 of decomposition, or 126 K (24%; +37 K) with graphite, against 86 K. Temperatures outside 50 to 650 °C count as those ends, and without graphite 9 of the 15 precursors didn't decompose below 650 °C. Most of the processes that grew the metal burn the ligands of Ru, Rh or Ir, and none confirms the model's growth from a chloride, or of a silicide or an aluminide. The model also missed our pass mark on published processes for Co, Cu, Ni, Pt, W and four nitrides, with no silicide or aluminide among them. They were listed beforehand, but the model was then changed after runs on closely related cycles, and a few weren't calculated. In rev-vdW-DF2 it grew the metal in 13 of 15 that did (7 if every adsorbate crowds every other, and 4 in RPBE), though two of those were only a Cu precursor's own decomposition. The count stayed at 13 until more of nitrogen's steps were added, which made it 14, but that came after these results had been seen, so the gain is no test. It grew the metal in just 2 of 12 more that had been set aside as poorer tests. It grew a conducting nitride in 2 of 10 that did, and only from 450 °C. Of 28 that gave an oxide, another nitride or nothing, it wrongly grew the conductor in 11 (4 with that crowding), and nothing in 14. With O₂ or O₃ as the only co-reactant, all 12 processes of Co, Cu, Ni and W really gave oxides, but it gave the metal in 7. It was off by a mean 122 K (23% of the absolute temperature; +89 K with its sign) in 11 lowest reported temperatures of growth, most of all on the nitrides, against 79 K for guessing their median. In 11 temperatures of decomposition, many only bounds and none on Cu or Ni, it was off by 264 K (51%; +264 K), or 135 K (26%; +84 K) with graphite, against 66 K. Those figures count as 650 °C the 2 that didn't grow below that, and the 7 that didn't decompose (1 with graphite)."], "members": [{"member": "C49-TiSi₂(021)", "note": "No temperature can be given in RPBE. The precursor's carbon has no sink in the model's main runs, so any that stays shuts the face, and limits the growth by assumption. A lack of deposition by the precursor alone, or a window's upper end, is therefore no sign that it's stable. In the other limit, if its carbon can also become graphite with no barrier, which may be too easy, the precursor alone first goes on depositing at 475 °C in rev-vdW-DF2. Only bare C atoms and chains become graphite, so any other fragments can jam the face, and delay that by over 100 K.", "rev-vdW-DF2": 748.0, "r²SCAN+rVV10": 623.0, "optB88-vdW": 573.0}, {"member": "C54-TiSi₂(111)", "note": "No temperature can be given in RPBE. With shared crowding, 923 K. The precursor's carbon has no sink in the model's main runs, so any that stays shuts the face, and limits the growth by assumption. A lack of deposition by the precursor alone, or a window's upper end, is therefore no sign that it's stable. In the other limit, if its carbon can also become graphite with no barrier, which may be too easy, the precursor alone first goes on depositing at 475 °C in rev-vdW-DF2. Only bare C atoms and chains become graphite, so any other fragments can jam the face, and delay that by over 100 K.", "rev-vdW-DF2": 748.0, "r²SCAN+rVV10": 773.0, "optB88-vdW": 723.0}, {"member": "C54-TiSi₂(131)", "note": "The precursor's carbon has no sink in the model's main runs, so any that stays shuts the face, and limits the growth by assumption. A lack of deposition by the precursor alone, or a window's upper end, is therefore no sign that it's stable. In the other limit, if its carbon can also become graphite with no barrier, which may be too easy, the precursor alone first goes on depositing at 425 °C in rev-vdW-DF2. Only bare C atoms and chains become graphite, so any other fragments can jam the face, and delay that by over 100 K.", "rev-vdW-DF2": 698.0, "r²SCAN+rVV10": 748.0, "optB88-vdW": 698.0, "RPBE": 748.0}, {"member": "TiSi(210)", "note": "The precursor's carbon has no sink in the model's main runs, so any that stays shuts the face, and limits the growth by assumption. A lack of deposition by the precursor alone, or a window's upper end, is therefore no sign that it's stable. In the other limit, if its carbon can also become graphite with no barrier, which may be too easy, the precursor alone first goes on depositing at 350 °C in rev-vdW-DF2. Only bare C atoms and chains become graphite, so any other fragments can jam the face, and delay that by over 100 K.", "rev-vdW-DF2": 623.0, "r²SCAN+rVV10": 648.0, "optB88-vdW": 623.0, "RPBE": 773.0}, {"member": "Ti₅Si₃(0001)", "note": "No temperature can be given in rev-vdW-DF2, r²SCAN+rVV10, optB88-vdW and RPBE. The precursor's carbon has no sink in the model's main runs, so any that stays shuts the face, and limits the growth by assumption. A lack of deposition by the precursor alone, or a window's upper end, is therefore no sign that it's stable. In the other limit, if its carbon can also become graphite with no barrier, which may be too easy, the precursor alone still stops up to 650 °C in rev-vdW-DF2. Other residues, or fragments that don't reach bare C, can still shut the face, so that is no sign of stability either."}], "agreement": {"margin": 25.0, "all methods but RPBE": {"on_each_member's_sign": {"agree": 4, "disagree": 0}, "on_each_pair's_order": {"agree": 2, "disagree": 2, "too_close_to_tell": 2}}, "all methods": {"on_each_member's_sign": {"agree": 4, "disagree": 0}, "on_each_pair's_order": {"agree": 1, "disagree": 2, "too_close_to_tell": 3}}, "r²SCAN+rVV10 against rev-vdW-DF2": {"on_each_member's_sign": {"agree": 4, "disagree": 0}, "on_each_pair's_order": {"agree": 2, "disagree": 1, "too_close_to_tell": 3}, "mean_difference": -6.25, "mean_absolute_difference_as_percent_of_the_mean_size": 8.0, "mean_absolute_difference_in_changes_between_members_as_percent_of_their_mean_size": 123.5}, "optB88-vdW against rev-vdW-DF2": {"on_each_member's_sign": {"agree": 4, "disagree": 0}, "on_each_pair's_order": {"agree": 2, "disagree": 2, "too_close_to_tell": 2}, "mean_difference": -50.0, "mean_absolute_difference_as_percent_of_the_mean_size": 7.1, "mean_absolute_difference_in_changes_between_members_as_percent_of_their_mean_size": 129.4}, "RPBE against rev-vdW-DF2": {"on_each_member's_sign": {"agree": 2, "disagree": 0}, "on_each_pair's_order": {"agree": 0, "disagree": 0, "too_close_to_tell": 1}, "mean_difference": 100.0, "mean_absolute_difference_as_percent_of_the_mean_size": 15.1, "mean_absolute_difference_in_changes_between_members_as_percent_of_their_mean_size": 133.3}}}, {"quantity": "the width of the film's window of self-limited growth up to 400 °C, in K (25 for each temperature in it)", "methods_and_checks": ["Our own mean-field simulations of thermal ALD on one face of the film, every 25 °C from 50 to 650 °C, with rate constants from plane-wave DFT: rev-vdW-DF2's structures and vibrations, and each functional's single points. Doses are 10 Pa of the precursor for 2 s and 100 Pa of each co-reactant for 10 s. optB88-vdW is close kin to rev-vdW-DF2, and RPBE has no dispersion, which can give a molecule a false barrier to landing. The model has only the film's own surface and buries free carbon only where a quantity says so, so it can miss the decomposition that ends a real window. It assumes that by-products never return, so that an uphill cycle can run, that a dose of Si or B limits itself, and that just one layer of a compound film can react in a cycle, and mixes freely. It also assumes that H and a co-reactant's own species don't crowd the precursor's, though in DFT's layers they do. Many windows rest on that, so a note gives rev-vdW-DF2's value with shared crowding where it differs. Each cycle has its own list of steps, whose choice can change a carbon-bearing precursor's growth hundreds of times, and decide whether there is any. A full layer can jam, since a step's products need their whole size in it, which can give a false lack of growth. Growth can be very sensitive to those sizes: making one residue 7% smaller cut one cycle's a hundredfold, and giving fragments that differ only in H their own sizes, in place of one, moved some onsets by over 200 K, in several functionals alike. Growth counts as the film's where it's near its composition, the precursor doesn't go on depositing with its residues, and no one foreign solid stays favoured, with over one atom a nm² of its foreign elements on the face, through all the doses (in unlimited growth, the precursor's) of the last cycle, or of most of the last ones where they swing. One usually is after some dose, so a real film may be impure. Growth doesn't count as self-limited where a longer dose of the precursor, or of a co-reactant with Al or Zn, was found to raise the deposit steeply, to several layers. All four functionals put every checked deposition from a halide, a carbonyl or RuO4 too far uphill, by about half of its enthalpy's mean size, so a lack of growth, or etching, may be false even where they agree. This model missed our pass mark against published processes (70% of each outcome right, and temperatures within 50 K, better than guessing their median and 75% in order). So did an earlier version, whose cases guided its changes. It ran at its own doses, on flat faces, and is fitted to no case, but wasn't built blind to any. Growth counted, self-limited or not, at any temperature that the paper tried, unless one foreign solid stayed favoured. The figures are rev-vdW-DF2's. Its new cases are too few for a pass. Of 6 processes that grew the metal, it grew it in 3, but all of those are just old cases with one more dose. In 6 that grew an oxide or a nitride, it grew no metal, but nothing else either. For 7 precursors, its temperatures of decomposition were a mean 219 K from the published ones (42% of the absolute temperature; +162 K with its sign), or 120 K (23%; +40 K) if their carbon can become graphite, against 85 K for guessing their median. Many of the published ones are only upper bounds, and one is disputed. On the old cases, which are no test of the changes, it grew the metal in 19 of the 24 that did (RPBE in 4, and rev-vdW-DF2 in 2 if every adsorbate crowds every other), and wrongly in 3 of the 11 that didn't. It was off by 78 K (16%; +58 K) in 18 lowest reported temperatures of growth, against 47 K for guessing, and by 267 K (50%; +255 K) in 8 of decomposition, or 126 K (24%; +37 K) with graphite, against 86 K. Temperatures outside 50 to 650 °C count as those ends, and without graphite 9 of the 15 precursors didn't decompose below 650 °C. Most of the processes that grew the metal burn the ligands of Ru, Rh or Ir, and none confirms the model's growth from a chloride, or of a silicide or an aluminide. The model also missed our pass mark on published processes for Co, Cu, Ni, Pt, W and four nitrides, with no silicide or aluminide among them. They were listed beforehand, but the model was then changed after runs on closely related cycles, and a few weren't calculated. In rev-vdW-DF2 it grew the metal in 13 of 15 that did (7 if every adsorbate crowds every other, and 4 in RPBE), though two of those were only a Cu precursor's own decomposition. The count stayed at 13 until more of nitrogen's steps were added, which made it 14, but that came after these results had been seen, so the gain is no test. It grew the metal in just 2 of 12 more that had been set aside as poorer tests. It grew a conducting nitride in 2 of 10 that did, and only from 450 °C. Of 28 that gave an oxide, another nitride or nothing, it wrongly grew the conductor in 11 (4 with that crowding), and nothing in 14. With O₂ or O₃ as the only co-reactant, all 12 processes of Co, Cu, Ni and W really gave oxides, but it gave the metal in 7. It was off by a mean 122 K (23% of the absolute temperature; +89 K with its sign) in 11 lowest reported temperatures of growth, most of all on the nitrides, against 79 K for guessing their median. In 11 temperatures of decomposition, many only bounds and none on Cu or Ni, it was off by 264 K (51%; +264 K), or 135 K (26%; +84 K) with graphite, against 66 K. Those figures count as 650 °C the 2 that didn't grow below that, and the 7 that didn't decompose (1 with graphite)."], "members": [{"member": "C49-TiSi₂(021)", "note": "The precursor's carbon has no sink in the model's main runs, so any that stays shuts the face, and limits the growth by assumption. A lack of deposition by the precursor alone, or a window's upper end, is therefore no sign that it's stable. In the other limit, if its carbon can also become graphite with no barrier, which may be too easy, the precursor alone first goes on depositing at 475 °C in rev-vdW-DF2. Only bare C atoms and chains become graphite, so any other fragments can jam the face, and delay that by over 100 K.", "rev-vdW-DF2": 0.0, "r²SCAN+rVV10": 0.0, "optB88-vdW": 0.0, "RPBE": 0.0}, {"member": "C54-TiSi₂(111)", "note": "The precursor's carbon has no sink in the model's main runs, so any that stays shuts the face, and limits the growth by assumption. A lack of deposition by the precursor alone, or a window's upper end, is therefore no sign that it's stable. In the other limit, if its carbon can also become graphite with no barrier, which may be too easy, the precursor alone first goes on depositing at 475 °C in rev-vdW-DF2. Only bare C atoms and chains become graphite, so any other fragments can jam the face, and delay that by over 100 K. Near or below the simulated amounts of Si*, DFT's layers rebuild the face or react, so their saturation is unsure, and a real face may go on reacting.", "rev-vdW-DF2": 0.0, "r²SCAN+rVV10": 0.0, "optB88-vdW": 0.0, "RPBE": 0.0}, {"member": "C54-TiSi₂(131)", "note": "The precursor's carbon has no sink in the model's main runs, so any that stays shuts the face, and limits the growth by assumption. A lack of deposition by the precursor alone, or a window's upper end, is therefore no sign that it's stable. In the other limit, if its carbon can also become graphite with no barrier, which may be too easy, the precursor alone first goes on depositing at 425 °C in rev-vdW-DF2. Only bare C atoms and chains become graphite, so any other fragments can jam the face, and delay that by over 100 K. Near or below the simulated amounts of Si*, DFT's layers rebuild the face or react, so their saturation is unsure, and a real face may go on reacting.", "rev-vdW-DF2": 0.0, "r²SCAN+rVV10": 0.0, "optB88-vdW": 0.0, "RPBE": 0.0}, {"member": "TiSi(210)", "note": "The precursor's carbon has no sink in the model's main runs, so any that stays shuts the face, and limits the growth by assumption. A lack of deposition by the precursor alone, or a window's upper end, is therefore no sign that it's stable. In the other limit, if its carbon can also become graphite with no barrier, which may be too easy, the precursor alone first goes on depositing at 350 °C in rev-vdW-DF2. Only bare C atoms and chains become graphite, so any other fragments can jam the face, and delay that by over 100 K. ", "rev-vdW-DF2": 0.0, "r²SCAN+rVV10": 0.0, "optB88-vdW": 0.0, "RPBE": 0.0}, {"member": "Ti₅Si₃(0001)", "note": "The precursor's carbon has no sink in the model's main runs, so any that stays shuts the face, and limits the growth by assumption. A lack of deposition by the precursor alone, or a window's upper end, is therefore no sign that it's stable. In the other limit, if its carbon can also become graphite with no barrier, which may be too easy, the precursor alone still stops up to 650 °C in rev-vdW-DF2. Other residues, or fragments that don't reach bare C, can still shut the face, so that is no sign of stability either.", "rev-vdW-DF2": 0.0, "r²SCAN+rVV10": 0.0, "optB88-vdW": 0.0, "RPBE": 0.0}], "agreement": {"margin": 25.0, "all methods but RPBE": {"on_each_member's_sign": {"agree": 0, "disagree": 0, "too_close_to_tell": 5}, "on_each_pair's_order": {"agree": 0, "disagree": 0, "too_close_to_tell": 10}}, "all methods": {"on_each_member's_sign": {"agree": 0, "disagree": 0, "too_close_to_tell": 5}, "on_each_pair's_order": {"agree": 0, "disagree": 0, "too_close_to_tell": 10}}, "r²SCAN+rVV10 against rev-vdW-DF2": {"on_each_member's_sign": {"agree": 0, "disagree": 0, "too_close_to_tell": 5}, "on_each_pair's_order": {"agree": 0, "disagree": 0, "too_close_to_tell": 10}, "mean_difference": 0.0, "mean_absolute_difference_as_percent_of_the_mean_size": null, "mean_absolute_difference_in_changes_between_members_as_percent_of_their_mean_size": null}, "optB88-vdW against rev-vdW-DF2": {"on_each_member's_sign": {"agree": 0, "disagree": 0, "too_close_to_tell": 5}, "on_each_pair's_order": {"agree": 0, "disagree": 0, "too_close_to_tell": 10}, "mean_difference": 0.0, "mean_absolute_difference_as_percent_of_the_mean_size": null, "mean_absolute_difference_in_changes_between_members_as_percent_of_their_mean_size": null}, "RPBE against rev-vdW-DF2": {"on_each_member's_sign": {"agree": 0, "disagree": 0, "too_close_to_tell": 5}, "on_each_pair's_order": {"agree": 0, "disagree": 0, "too_close_to_tell": 10}, "mean_difference": 0.0, "mean_absolute_difference_as_percent_of_the_mean_size": null, "mean_absolute_difference_in_changes_between_members_as_percent_of_their_mean_size": null}}}]}